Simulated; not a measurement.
{"material": "P2₁/m V₂O₅(001) on P-3m1 Ge₂Sb₂Te₅(0001)", "family": "junctions of semiconductors and insulators", "design": {"substrate": "Ge2Sb2Te5", "film": "V2O5", "fit": 1}, "method": "One abrupt interface between two stoichiometric slabs in vacuum, at 0 K, with the film strained to the substrate. Indices are on the axes of each space group's standard setting. Each crystal was relaxed beforehand in r²SCAN+rVV10 in VASP. The learned potential PET-MAD ranked its faces and endings, and with D3 chose the arrangement, and but for magnetic metals and some other magnets set the film's thinning and inner displacements and each slab's far face, which DFT holds as they are. r²SCAN+rVV10 in our DFT code (PAW, 480 eV, dipole correction) relaxed up to 6 Å on each side of the interface, and the same atoms of each slab alone, for up to three pairs of endings. The values are those of the pair with the highest work of separation less the cost of its two cuts, which is the potential's less what the bare slabs gain in DFT. Band edges are those of the unstrained bulk crystals in HSE06, plus any spin–orbit shift from r²SCAN in VASP, lined up by the atoms' potentials in each slab's middle, and followed to the interface along any field there.", "check_against_measurements": {"summary": "The valence offsets were compared with published measurements on 103 pairs, whatever face was measured, and the conduction offsets on 40, many of them derived from measured gaps. They were 0.91 and 0.93 eV off (root mean square). Half of the valence offsets were within 0.38 eV, but 19 missed by over 1 eV, and the worst by 3.9 eV. Sorted afterwards, those with a face that is said to be made neutral by a partly filled plane, or with a warning of a field, did no better than predicting no change, and those with a gap of over 6 eV were about 1.2 eV off. The work and the dipole are unchecked. About a fifth of the library was added after this comparison: most of its magnets, ordered alloys and semimetals, every crystal of over 24 atoms, and those with Pr, Nd or a noble gas.", "properties": {"valence offset": {"bar": "missed, with a mean error in a change of 0.92 eV, against a bar of 0.35 and 1.76 for predicting no change", "least_change_taken_as_resolved": "0.95 eV"}, "conduction offset": {"bar": "missed, with a mean error in a change of 0.70 eV, against a bar of 0.35 and 1.42 for predicting no change", "least_change_taken_as_resolved": "0.95 eV"}}}, "warnings": ["Spin–orbit coupling may close or invert Ge₂Sb₂Te₅'s gap, which these edges don't allow for, so they may be out by a few tenths of an eV.", "Ge₂Sb₂Te₅ is a small ordered cell, which stands for a crystal whose mixed atoms are usually disordered. Its gap and band edges may differ from a random one's by a few tenths of an eV.", "Nothing tests how far the two crystals would react in time, or whether this interface could be grown. Other faces, endings or oxygen contents can give very different values."], "caution": "Some of these results are doubtful; see the notes after them.", "substrate": {"formula": "Ge2Sb2Te5", "space_group": "P-3m1", "lattice_lengths_A": [4.243, 4.243, 17.33], "face": "(0001)", "cells_in_the_ending": 1, "outer_planes_before_relaxing": "Te, Sb at 1.7 Å", "on_the_relaxed_bare_face": "each element's outermost atom lies at a depth of 0.0 Å for Te, 1.7 Å for Sb and 5.4 Å for Ge", "hse06_gap_eV": 0.33, "r2scan_rvv10_gap_without_spin_orbit_coupling_eV": 0.37, "spin_orbit_coupling_included": true, "bare_ionisation_energy_eV": 4.66, "bare_electron_affinity_eV": 4.33}, "film": {"formula": "V2O5", "space_group": "P2_1/m", "lattice_lengths_A": [6.248, 3.549, 6.996], "face": "(001)", "cells_in_the_ending": 1, "outer_planes_before_relaxing": "O, VO at 1.5 Å, O₂ at 2.2 Å, V at 2.8 Å", "on_the_relaxed_bare_face": "each element's outermost atom lies at a depth of 0.0 Å for O and 1.5 Å for V", "note": "The lattice lengths are the unstrained crystal's, and the bare levels the strained film's.", "hse06_gap_eV": 2.83, "r2scan_rvv10_gap_without_spin_orbit_coupling_eV": 1.75, "spin_orbit_coupling_included": false, "bare_ionisation_energy_eV": 9.78, "bare_electron_affinity_eV": 6.95}, "fit": "2 cells of V₂O₅(001) on 3 of Ge₂Sb₂Te₅(0001), with [1-10] along [1-100], in 46.8 Å² and 138 atoms; the film is strained by +3.5% and +1.9% in the plane and −1.7% along its normal", "values": {"valence_offset_eV": -2.55, "conduction_offset_eV": -0.05, "work_of_separation_J_per_m2": 0.37, "shortest_distance_across_A": 2.9, "interface_dipole_eV": 2.57, "alignment": "between types I and II, as the two conduction edges are nearly level"}, "standard_errors": {"valence_offset_eV": 0.2, "conduction_offset_eV": 0.2, "interface_dipole_eV": 0.2}, "definitions": {"valence_offset_eV": "The film's valence edge less the substrate's.", "conduction_offset_eV": "The film's conduction edge less the substrate's.", "work_of_separation_J_per_m2": "The energy to part the interface into two relaxed slabs, with the film still strained.", "shortest_distance_across_A": "The shortest distance between an atom of the substrate and one of the film.", "interface_dipole_eV": "How far joining raises the film's levels against the substrate's, from where a common vacuum level puts them.", "standard_errors": "Rough allowances for tied endings, a field in a slab, charge in r²SCAN's bands or a semimetal's gap on the k-mesh. They aren't statistical, and leave out the method's own error."}, "search": ["the learned potential PET-MAD, with D3's dispersion, relaxed 32 placings, and has a work of separation of 0.48 J/m² for this one", "Ge₂Sb₂Te₅ ends, before relaxing and in one cell of its face, in Te, Sb at 1.7 Å", "V₂O₅ ends, before relaxing and in one cell of its face, in O, VO at 1.5 Å, O₂ at 2.2 Å, V at 2.8 Å"], "other_endings": [], "bonding": "shortest distance across 2.90 Å (O–Te, the film's atom first); contacts within 1.17 times their covalent radii and 0.7 Å of both atoms' shortest: none", "structure": {"cell_A": [[0.0, 7.35, 0.0], [-6.365, -3.675, 0.0], [0.0, 0.0, 67.2]], "symbols": "Te Sb Te Ge Te Ge Te Sb Te Te Sb Te Ge Te Ge Te Sb Te Te Sb Te Ge Te Ge Te Sb Te Te Sb Te Ge Te Ge Te Sb Te Te Sb Te Ge Te Ge Te Sb Te Te Sb Te Ge Te Ge Te Sb Te O O V O O V O O V O O V O O O O V O O V O O V O O V O O O O V O O V O O V O O V O O O O V O O V O O V O O V O O O O V O O V O O V O O V O O O O V O O V O O V O O V O O", "substrate_atoms": 54, "positions_from_the_learned_potential_A": [[-2.12, 1.23, 6.57], [-4.24, 0.0, 8.27], [-4.24, 2.45, 10.29], [-2.12, 1.22, 11.95], [-4.24, -0.0, 13.67], [-4.24, 2.45, 15.39], [-2.12, 1.22, 17.05], [-4.24, -0.0, 19.08], [-4.24, 2.45, 20.78], [-2.12, 1.22, 23.89], [-4.24, -0.0, 25.59], [-4.24, 2.45, 27.62], [-2.12, 1.22, 29.28], [-4.24, -0.0, 31.0], [-4.24, 2.45, 32.72], [-2.1, 1.23, 34.31], [-4.25, 0.01, 36.42], [-4.26, 2.46, 38.14], [-4.24, -2.45, 6.57], [-6.36, -3.67, 8.27], [-6.36, -1.22, 10.29], [-4.24, -2.45, 11.95], [0.0, 0.0, 13.67], [0.0, 2.45, 15.39], [-4.24, -2.45, 17.05], [0.0, 0.0, 19.08], [0.0, 2.45, 20.78], [-4.24, -2.45, 23.89], [0.0, 0.0, 25.59], [0.0, 2.45, 27.62], [-4.24, -2.45, 29.28], [0.0, 0.0, 31.0], [0.0, 2.45, 32.72], [-4.25, -2.43, 34.34], [-0.01, 7.32, 36.41], [-0.01, 2.49, 38.0], [-6.36, 1.23, 6.57], [-2.12, 3.68, 8.27], [-2.12, -1.22, 10.29], [-6.36, 1.22, 11.95], [-2.12, 3.67, 13.67], [-2.12, 6.12, 15.39], [-6.36, 1.22, 17.05], [-2.12, 3.67, 19.08], [-2.12, 6.12, 20.78], [-6.36, 1.22, 23.89], [-2.12, 3.67, 25.59], [-2.12, 6.12, 27.62], [-6.36, 1.22, 29.28], [-2.12, 3.67, 31.0], [-2.12, 6.12, 32.72], [-6.36, 1.22, 34.35], [-2.16, 3.67, 36.39], [-2.11, 6.08, 38.09], [-1.08, 4.35, 60.63], [-5.39, -2.94, 59.25], [-1.29, 4.7, 59.13], [-6.03, 1.89, 58.54], [-0.28, 2.99, 58.45], [-5.85, -1.96, 57.86], [-4.19, -1.35, 57.5], [-1.55, 5.16, 56.92], [-6.25, 2.09, 56.57], [-5.44, 0.81, 56.0], [-6.07, -1.75, 55.88], [-4.46, -0.9, 55.3], [-0.35, 6.76, 55.19], [-1.04, 4.34, 53.81], [-4.65, -0.59, 53.77], [-5.34, -3.01, 52.4], [-1.24, 4.64, 52.27], [-5.99, 1.8, 51.69], [-0.26, 2.86, 51.63], [-5.8, -2.03, 50.98], [-4.14, -1.4, 50.61], [-1.52, 5.11, 50.09], [-6.21, 2.08, 49.72], [-5.4, 0.85, 49.08], [-6.04, -1.77, 49.02], [-4.43, -0.92, 48.43], [-0.33, 6.73, 48.31], [-1.02, 4.31, 46.93], [-4.63, -0.62, 46.9], [-5.34, -3.01, 45.52], [-1.21, 4.61, 45.42], [-5.98, 1.81, 44.83], [-0.27, 2.9, 44.71], [-5.87, -2.09, 44.14], [-4.13, -1.43, 43.74], [-1.5, 5.07, 43.18], [-6.21, 2.01, 42.89], [-5.4, 0.74, 42.31], [-6.01, -1.84, 42.13], [-4.34, -1.01, 41.64], [-0.29, 6.65, 41.41], [-4.5, -0.49, 40.14], [-4.27, 2.51, 60.63], [-2.2, -1.1, 59.25], [-4.47, 2.86, 59.13], [-2.85, 3.72, 58.54], [-3.46, 1.15, 58.45], [-2.67, -0.13, 57.86], [-1.0, 0.49, 57.5], [-4.73, 3.32, 56.92], [-3.07, 3.93, 56.57], [-2.26, 2.65, 56.0], [-2.89, 0.09, 55.88], [-1.28, 0.94, 55.3], [-3.53, 4.92, 55.19], [-4.22, 2.5, 53.81], [-1.47, 1.25, 53.77], [-2.16, -1.17, 52.4], [-4.42, 2.8, 52.27], [-2.81, 3.64, 51.69], [-3.45, 1.03, 51.63], [-2.62, -0.19, 50.98], [-0.96, 0.44, 50.61], [-4.71, 3.27, 50.09], [-3.03, 3.92, 49.72], [-2.22, 2.68, 49.08], [-2.86, 0.07, 49.02], [-1.24, 0.91, 48.43], [-3.51, 4.89, 48.31], [-4.2, 2.47, 46.93], [-1.45, 1.21, 46.9], [-2.15, -1.18, 45.52], [-4.4, 2.78, 45.42], [-2.8, 3.64, 44.83], [-3.45, 1.07, 44.73], [-2.69, -0.25, 44.16], [-0.94, 0.41, 43.74], [-4.7, 3.25, 43.18], [-3.03, 3.84, 42.88], [-2.24, 2.57, 42.3], [-2.82, -0.02, 42.21], [-1.18, 0.81, 41.63], [-3.47, 4.82, 41.41], [-1.56, 1.19, 40.13]], "relaxed_positions_A": [[-2.12, 1.23, 6.57], [-4.24, 0.0, 8.27], [-4.24, 2.45, 10.29], [-2.12, 1.22, 11.95], [-4.24, 0.0, 13.67], [-4.24, 2.45, 15.39], [-2.12, 1.22, 17.05], [-4.24, 0.0, 19.08], [-4.24, 2.45, 20.78], [-2.12, 1.22, 23.89], [-4.24, 0.0, 25.59], [-4.24, 2.45, 27.62], [-2.12, 1.22, 29.28], [-4.24, 0.0, 31.0], [-4.24, 2.45, 32.72], [-2.11, 1.22, 34.33], [-4.25, 0.01, 36.44], [-4.25, 2.46, 38.15], [-4.24, -2.45, 6.57], [-6.36, -3.67, 8.27], [-6.36, -1.22, 10.29], [-4.24, -2.45, 11.95], [0.0, 0.0, 13.67], [0.0, 2.45, 15.39], [-4.24, -2.45, 17.05], [0.0, 0.0, 19.08], [0.0, 2.45, 20.78], [-4.24, -2.45, 23.89], [0.0, 0.0, 25.59], [0.0, 2.45, 27.62], [-4.24, -2.45, 29.28], [0.0, 0.0, 31.0], [0.0, 2.45, 32.72], [-4.25, -2.44, 34.34], [-0.01, 7.32, 36.43], [-0.01, 2.48, 38.03], [-6.36, 1.23, 6.57], [-2.12, 3.68, 8.27], [-2.12, -1.22, 10.29], [-6.36, 1.22, 11.95], [-2.12, 3.67, 13.67], [-2.12, 6.12, 15.39], [-6.36, 1.22, 17.05], [-2.12, 3.67, 19.08], [-2.12, 6.12, 20.78], [-6.36, 1.22, 23.89], [-2.12, 3.67, 25.59], [-2.12, 6.12, 27.62], [-6.36, 1.22, 29.28], [-2.12, 3.67, 31.0], [-2.12, 6.12, 32.72], [-6.36, 1.22, 34.36], [-2.15, 3.68, 36.41], [-2.11, 6.08, 38.12], [-1.08, 4.31, 60.64], [-5.38, -2.98, 59.26], [-1.28, 4.66, 59.14], [-6.03, 1.85, 58.55], [-0.28, 2.95, 58.46], [-5.85, -2.0, 57.87], [-4.18, -1.39, 57.51], [-1.55, 5.12, 56.92], [-6.25, 2.05, 56.58], [-5.44, 0.77, 56.0], [-6.07, -1.79, 55.88], [-4.46, -0.94, 55.3], [-0.35, 6.72, 55.19], [-1.04, 4.3, 53.81], [-4.65, -0.63, 53.78], [-5.34, -3.05, 52.4], [-1.24, 4.6, 52.28], [-5.98, 1.76, 51.69], [-0.26, 2.83, 51.64], [-5.8, -2.07, 50.99], [-4.14, -1.44, 50.62], [-1.52, 5.07, 50.1], [-6.21, 2.04, 49.73], [-5.39, 0.81, 49.08], [-6.04, -1.8, 49.02], [-4.42, -0.96, 48.44], [-0.33, 6.69, 48.32], [-1.02, 4.27, 46.94], [-4.63, -0.66, 46.9], [-5.33, -3.03, 45.53], [-1.2, 4.57, 45.42], [-5.98, 1.79, 44.85], [-0.26, 2.88, 44.72], [-5.86, -2.12, 44.16], [-4.12, -1.46, 43.74], [-1.53, 5.09, 43.22], [-6.2, 2.05, 42.88], [-5.41, 0.76, 42.3], [-6.02, -1.83, 42.13], [-4.36, -0.97, 41.64], [-0.31, 6.66, 41.43], [-4.49, -0.48, 40.13], [-4.26, 2.47, 60.64], [-2.2, -1.14, 59.26], [-4.47, 2.82, 59.14], [-2.84, 3.68, 58.55], [-3.46, 1.12, 58.46], [-2.66, -0.16, 57.87], [-1.0, 0.45, 57.51], [-4.73, 3.28, 56.92], [-3.06, 3.89, 56.58], [-2.26, 2.61, 56.0], [-2.89, 0.05, 55.88], [-1.27, 0.9, 55.3], [-3.53, 4.88, 55.19], [-4.22, 2.47, 53.81], [-1.46, 1.21, 53.78], [-2.15, -1.21, 52.4], [-4.42, 2.76, 52.28], [-2.8, 3.6, 51.69], [-3.44, 0.99, 51.64], [-2.61, -0.23, 50.99], [-0.96, 0.4, 50.62], [-4.7, 3.23, 50.1], [-3.02, 3.88, 49.73], [-2.21, 2.65, 49.08], [-2.86, 0.03, 49.02], [-1.24, 0.88, 48.44], [-3.51, 4.85, 48.32], [-4.2, 2.43, 46.94], [-1.44, 1.18, 46.9], [-2.14, -1.2, 45.54], [-4.39, 2.74, 45.42], [-2.8, 3.63, 44.85], [-3.44, 1.05, 44.74], [-2.68, -0.28, 44.18], [-0.93, 0.38, 43.74], [-4.71, 3.27, 43.22], [-3.02, 3.88, 42.88], [-2.23, 2.59, 42.3], [-2.83, -0.0, 42.21], [-1.2, 0.85, 41.63], [-3.48, 4.83, 41.43], [-1.57, 1.2, 40.12]], "largest_force_eV_per_A": 0.054}, "notes_on_the_results": {"warnings": ["In r²SCAN's narrower gaps the two crystals' bands overlap, so charge that passes between them may make the offsets too small."]}, "run_times": ["structure search with the learned potential PET-MAD and D3 (138 atoms): 347 s on 16 vCPUs (AMD EPYC).", "r²SCAN+rVV10 potentials and edges of a bulk crystal in our DFT code, 2 runs (9 to 14 atoms): 6 to 9 s each on 16 vCPUs (AMD EPYC).", "HSE06 band edges of a bulk crystal in our DFT code, 2 runs (9 to 14 atoms): 11 to 17 s each on 16 vCPUs (AMD EPYC).", "r²SCAN+rVV10 relaxation of a slab in our DFT code, 3 runs (54 to 138 atoms): 51 to 1,524 s each on 16 vCPUs (AMD EPYC, Intel Xeon).", "r²SCAN+rVV10 single point of a slab in our DFT code, 3 runs (54 to 138 atoms): 50 to 324 s each on 16 vCPUs (AMD EPYC)."]}